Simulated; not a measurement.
{"formula": "Fr3PbHg2F9", "space_group": "P-3m1", "property": "effective masses", "method": {"name": "r²SCAN without spin–orbit coupling or phonons, as the bare bands' conductivity masses, averaged over each edge's carriers at 300 K", "program": "The DFT code and BoltzTraP2 26.3.1", "known_error": "In our tests against HSE06 with spin–orbit coupling, r²SCAN's mean masses were 8% off for the electrons of 12 semiconductors and 13% off for the holes of nine, which were mostly too light."}, "notes": ["A carrier's mass is the harmonic mean over directions.", "The distance to the next band is the least at one k-point, among the states within 0.1 eV of the edge.", "Spin–orbit coupling on its heavy atoms can change the masses markedly.", "The remaining notes are on the crystal's structure and ground state.", "Nearly all the compounds of Fr from which the hull is built are copies of like elements' compounds, so a missing competing phase is likelier than usual."], "caution": "The crystal's structure or ground state is in some doubt; see the notes after the results.", "structure": {"cell": {"a": 6.629, "c": 8.129}, "sites": [["Fr", "1a", 0, 0, 0], ["Fr", "2d", "1/3", "2/3", 0.3265], ["Pb", "1b", 0, 0, 0.5], ["Hg", "2d", "1/3", "2/3", 0.839], ["F", "3e", 0.5, 0, 0], ["F", "6i", 0.1708, 0.8292, 0.673]], "relaxed_in": "r²SCAN", "starting_structure": "a guess, made by putting other elements into another crystal's structure, with its cell estimated from like compounds, by learned potentials and a fit to DFT's volumes"}, "values": {"electron_mass_mₑ": 0.47, "electron_masses_by_direction_mₑ": {"in the ab plane": 0.48, "along c": 0.44}, "electron_density_of_states_mass_mₑ": 0.46, "effective_density_of_conduction_states_at_300_K_per_cm3": 7.8e+18, "conduction_bottom_at": "A", "distance_to_the_next_conduction_band_eV": 2.48, "hole_mass_mₑ": 0.83, "hole_masses_by_direction_mₑ": {"in the ab plane": 0.81, "along c": 0.85}, "hole_density_of_states_mass_mₑ": 1.3, "effective_density_of_valence_states_at_300_K_per_cm3": 3.7e+19, "valence_top_at": "H", "distance_to_the_next_valence_band_eV": 1.45}, "ground_state": {"method": "r²SCAN", "program": "dft", "energy_above_hull_meV_per_atom": 0, "magnetic_order": "none"}, "notes_on_the_results": {"notes": ["The remaining notes are on the crystal's structure and ground state.", "Spin–orbit coupling narrows the gap in r²SCAN little, if at all. In our tests on such compounds of Pb, Bi or Po, that gap was typically 20 to 30% narrower than HSE06's, which may itself be too wide."]}, "run_times": {"this_property": ["r²SCAN single point with band energies (15 atoms, 36 k-points, bands at 31 k-points): 26 s on 4 vCPUs (Intel Xeon).", "r²SCAN single point with band energies, 4 runs (15 atoms, 36 k-points): from 20 s (bands at 170 k-points) to 48 s (bands at 320 k-points) on 16 vCPUs (Intel Xeon), summing to 2.4 min.", "BoltzTraP2, band interpolation and Boltzmann transport (15 atoms, 2 bands, 324 irreducible k-points): 3 s on 4 vCPUs (AMD EPYC).", "Together these used 40 vCPU-minutes."]}}